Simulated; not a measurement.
{"formula": "La3BC2F2", "space_group": "Pnma", "property": "Bader charges", "method": {"name": "r²SCAN, with Bader's analysis of the density", "program": "our DFT code", "known_error": "In our tests on over 100 crystals, our DFT code's and VASP's mean charges of an element differed by 0.01 e in the median, and by about 0.3 e at most, in perchlorates, where our DFT code's match a calculation with all the electrons."}, "notes": ["Sites are numbered by element in the order of the structure's list, and are given only where an element's atoms differ by 0.05 e or more.", "A Bader charge is not an oxidation state: in a salt it's usually smaller, and in an alloy it also counts how the atoms share the space.", "Our own script averages the atoms' charges, and gives any maximum of the density on a bond between two like atoms of a non-metal or metalloid to those atoms.", "Electrons between the atoms, as in an electride, count as an atom's unless the density has a maximum there."], "values": {"mean_charges_e": {"La": 1.73, "B": 0.94, "C": -2.2, "F": -0.87}, "charges_of_unlike_sites_e": {"La1": 1.84, "La2": 1.66, "La3": 1.7}, "mean_basin_volumes_Å3": {"La": 22.2, "B": 12.3, "C": 17.0, "F": 14.2}}, "structure": {"cell": {"a": 13.507, "b": 3.747, "c": 11.176}, "sites": [["La", "4c", 0.124, 0.25, 0.0857], ["La", "4c", 0.3572, 0.25, 0.897], ["La", "4c", 0.3602, 0.25, 0.2646], ["B", "4c", 0.2262, 0.25, 0.5812], ["C", "4c", 0.2661, 0.25, 0.7061], ["C", "4c", 0.2706, 0.25, 0.4585], ["F", "4c", 0.0207, 0.25, 0.8917], ["F", "4c", 0.0442, 0.25, 0.2911]], "relaxed_in": "r²SCAN", "starting_structure": "a guess, made by putting other elements into another crystal's structure, and relaxing or resizing it with learned potentials"}, "ground_state": {"method": "r²SCAN", "program": "our DFT code", "energy_above_hull_meV_per_atom": 0, "magnetic_order": "none"}, "run_times": {"this_property": ["Our DFT code, r²SCAN single point with Bader charges (32 atoms, 168 k-points): 43 s on 16 vCPUs (AMD EPYC)."]}}